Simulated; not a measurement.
{"formula": "Pd5Al2", "space_group": "Pnma", "property": "Bader charges", "method": {"name": "r²SCAN, with Bader's analysis of the density", "program": "our DFT code", "known_error": "In our tests on over 100 crystals, our DFT code's and VASP's mean charges of an element differed by 0.01 e in the median, and by about 0.3 e at most, in perchlorates, where our DFT code's match a calculation with all the electrons."}, "notes": ["Sites are numbered by element in the order of the structure's list, and are given only where an element's atoms differ by 0.05 e or more.", "A Bader charge is not an oxidation state: in a salt it's usually smaller, and in an alloy it also counts how the atoms share the space.", "Our own script averages the atoms' charges, and gives any maximum of the density on a bond between two like atoms of a non-metal or metalloid to those atoms.", "Electrons between the atoms, as in an electride, count as an atom's unless the density has a maximum there."], "values": {"mean_charges_e": {"Pd": -0.76, "Al": 1.91}, "charges_of_unlike_sites_e": {"Pd1": -0.81, "Pd2": -0.68, "Pd3": -0.64, "Pd4": -0.74, "Pd5": -0.94, "Al1": 1.87, "Al2": 1.94}, "mean_basin_volumes_Å3": {"Pd": 17.7, "Al": 6.2}}, "structure": {"cell": {"a": 5.41, "b": 4.06, "c": 18.425}, "sites": [["Pd", "4c", 0.0361, 0.25, 0.0885], ["Pd", "4c", 0.0374, 0.25, 0.3821], ["Pd", "4c", 0.1423, 0.25, 0.2341], ["Pd", "4c", 0.1615, 0.25, 0.8204], ["Pd", "4c", 0.1692, 0.25, 0.53], ["Al", "4c", 0.1643, 0.25, 0.6758], ["Al", "4c", 0.1975, 0.25, 0.9567]], "relaxed_in": "r²SCAN", "starting_structure": "a guess, made by putting other elements into another crystal's structure, and relaxing or resizing it with learned potentials"}, "ground_state": {"method": "r²SCAN", "program": "our DFT code", "energy_above_hull_meV_per_atom": 0, "magnetic_order": "none"}, "run_times": {"this_property": ["Our DFT code, r²SCAN single point with Bader charges (28 atoms, 216 k-points): 60 s on 16 vCPUs (AMD EPYC)."]}}